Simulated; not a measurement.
{"formula": "YNb3(PO4)6", "space_group": "R3", "property": "effective masses", "method": {"name": "r²SCAN without spin–orbit coupling or phonons, as the bare bands' conductivity masses, averaged over each edge's carriers at 300 K", "program": "The DFT code and BoltzTraP2 26.3.1"}, "notes": ["A carrier's mass is the harmonic mean over directions.", "The distance to the next band is the least at one k-point, among the states within 0.1 eV of the edge.", "Coordinates of k are in the reciprocal axes of the conventional cell.", "The remaining notes are on the crystal's structure and ground state.", "In a wide-gap oxide of Ti, V, Nb, Ta, Mo or W, the gap in r²SCAN is typically 0 to 15% below the measured edge of absorption, by our tests."], "caution": "Some of these results are doubtful; see the notes after them.", "values": {"electron_mass_mₑ": 7.0, "electron_masses_by_direction_mₑ": {"in the ab plane": 6.6, "along c": 8.1}, "electron_density_of_states_mass_mₑ": 10, "effective_density_of_conduction_states_at_300_K_per_cm3": 8.5e+20, "conduction_bottom_at": "zone-boundary point k = (0, 0, 1.5)", "distance_to_the_next_conduction_band_eV": 0.0, "hole_mass_mₑ": 13, "hole_masses_by_direction_mₑ": {"in the ab plane": 17, "along c": 8.8}, "hole_density_of_states_mass_mₑ": 17, "effective_density_of_valence_states_at_300_K_per_cm3": 1.8e+21, "valence_top_at": "near k = (0.27, −0.2, 0.27)", "distance_to_the_next_valence_band_eV": 0.0}, "structure": {"cell": {"a": 8.778, "c": 22.392}, "sites": [["Y", "3a", 0, 0, -0.0001], ["Nb", "3a", 0, 0, 0.222], ["Nb", "3a", 0, 0, 0.5038], ["Nb", "3a", 0, 0, 0.7222], ["P", "9b", 0.0475, 0.3802, 0.7804], ["P", "9b", 0.0708, 0.6871, 0.2799], ["O", "9b", 0.0126, 0.1974, 0.4593], ["O", "9b", 0.0284, 0.8375, 0.2734], ["O", "9b", 0.0532, 0.2074, 0.7702], ["O", "9b", 0.055, 0.2235, 0.0607], ["O", "9b", 0.1546, 0.7287, 0.6171], ["O", "9b", 0.1587, 0.4705, 0.8367], ["O", "9b", 0.1749, 0.6983, 0.2236], ["O", "9b", 0.1905, 0.7279, 0.3352]], "relaxed_in": "r²SCAN", "starting_structure": "a guess, made by putting other elements into another crystal's structure, and relaxing or resizing it with learned potentials"}, "ground_state": {"method": "r²SCAN", "program": "dft", "energy_above_hull_meV_per_atom": 0, "magnetic_order": "none"}, "notes_on_the_results": {"on_the_method": {"known_error": "We have no test on bands as narrow as its electrons' and holes', whose masses depend strongly on the functional, and whose real carriers often hop as small polarons."}}, "run_times": {"this_property": ["r²SCAN single point with band energies, 5 runs (34 atoms, 25 k-points): from 15 s (bands at 23 k-points) to 2.9 min (bands at 320 k-points) on 16 vCPUs (AMD EPYC), summing to 7.2 min.", "r²SCAN single point with band energies (34 atoms, 25 k-points, bands at 1 k-point): 19 s on 4 vCPUs (AMD EPYC).", "BoltzTraP2, band interpolation and Boltzmann transport (34 atoms, 14 bands, 210 irreducible k-points): 7 s on 4 vCPUs (AMD EPYC).", "Together these used 2.0 vCPU-hours."]}}